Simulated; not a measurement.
{"property": "nucleation of a metal on a surface: a small cluster, flat against heaped", "metal": "Pt", "atoms": 6, "substrate": "bare wurtzite ZnO(10-10)", "series": ["Pt clusters on bare wurtzite ZnO(10-10), by the number of atoms", "Clusters of 6 atoms on bare wurtzite ZnO(10-10), by the metal", "Clusters of 6 Pt atoms, by the substrate"], "slab": "The slab was cut from the bulk crystal, with 4 bilayers, of which the lowest 2 are held. Its back is bare and relaxed. Its cell has 128 atoms.", "method": "Plane-wave PAW DFT, with a dipole correction, a 2×2 k-mesh shifted off Γ and 0.03 eV of Gaussian smearing, from which the energies are extrapolated to none. r²SCAN+rVV10 (cutoff 570 eV) chose the structures. PBEsol (510 eV) and rev-vdW-DF2 (510 eV) relaxed those again wherever they give a value, with no wider search. All are on r²SCAN+rVV10's lattice. HSE06+D3(BJ) (510 eV) gives single points on r²SCAN+rVV10's structures. In the DFT code each final energy had a search for lower electronic states with collinear spins, which doesn't try every magnetic order. There is no spin–orbit, zero-point or thermal term, and no vibrations were calculated. The free atom is in each method's lowest state, which needn't be the real atom's.", "search": "The learned potentials PET-MAD-S v1.6.0 and PET-OMat-S v1.0.0 (with D3) and a third one relaxed 490 random, grown and altered starts, and any that split or came within 4.3 Å of its periodic image was dropped. r²SCAN+rVV10 at 450 eV on a 1×1 k-mesh shifted off Γ began to relax 28 of their low structures, and went on with 9, of which 3 had the full settings. A potential also chose some of the relaxations' steps, but every structure here ends on DFT's own forces (at most 0.06 eV/Å, or 0.08 in the other relaxed methods).", "definitions": "A cluster is heaped if an atom sits on top of others, or stands over 1.2 Å above one and clearly further from the slab, so an upright one counts. Any other is called flat, and can be tilted, puckered or even three-dimensional. Either may be a saddle. One under which a bond of the slab has parted counts apart, as reacted. Reactions, alloying and defects weren't searched for. But for their difference, the energies are of the lower of flat and heaped, and a positive binding is a gain.", "known_errors": "This method missed our own marks against measurements. In r²SCAN+rVV10, dimers' binding on metals had a median error of 47% (0.09 eV; always guessing the measured median gives 34%), too strong in 6 of 14, with the right sign in 10 of 11 changes over 0.1 eV. Lone atoms' binding, nearly all on metals, had a median error of 26% (0.53 eV; always guessing the measured median gives 15%), too strong in 21 of 26, with the right sign in 48 of 62 changes over 0.1 eV. Whether the flat cluster of six is the lower gave the observed wetting in 50 of 59 pairs, and wrongly said 'wets' in 9 and 'does not wet' in 0, while guessing that metals alone are wetted gets 50. No nitride, silica or passivated face was among these. A search of twice the effort from another seed, on 25 random pairs of this sort, ended over 0.1 eV lower for 8 of 129 structures and as much higher for 1 (by at most 1.2 eV, or 11% of that one's binding against free atoms). It found 6 forms that the first hadn't, and missed 3. With a denser mesh (and a metal one layer thicker) or a wider sheet, the binding per atom of 12 clusters of four against free atoms moved by at most 0.09 eV (2%). Heaped less flat moved by at most 0.11 eV (10% of its mean size), but for one case whose new search missed the lowest heap, by 2.0 eV.", "doubts": ["Some of these results are doubtful; see the notes after them."], "energies_eV": {"heaped less flat, for the whole cluster (positive if flat is lower)": {"r²SCAN+rVV10": -0.57, "PBEsol": -0.5, "rev-vdW-DF2": -0.56, "HSE06+D3(BJ)": -0.65}, "binding per atom, against lone adatoms": {"r²SCAN+rVV10": 1.5, "PBEsol": 1.65, "rev-vdW-DF2": 1.45, "HSE06+D3(BJ)": 1.35}, "binding of the last atom, against a lone adatom": {"r²SCAN+rVV10": 2.12, "PBEsol": 2.21, "rev-vdW-DF2": 2.0}, "energy per atom over the bulk metal": {"r²SCAN+rVV10": 1.52, "PBEsol": 1.61, "rev-vdW-DF2": 1.44}, "binding per atom, against free atoms": {"r²SCAN+rVV10": 4.59, "PBEsol": 4.81, "rev-vdW-DF2": 4.46, "HSE06+D3(BJ)": 4.12}, "binding against two clusters, of 4 and 2 atoms": {"r²SCAN+rVV10": 2.81, "PBEsol": 3.26, "rev-vdW-DF2": 2.96, "HSE06+D3(BJ)": 2.64}, "binding against two clusters, of 3 and 3 atoms": {"r²SCAN+rVV10": 2.54, "PBEsol": 2.6, "rev-vdW-DF2": 2.48}}, "agreement_on_the_sign": {"heaped less flat, for the whole cluster (positive if flat is lower)": "all 4 methods agree", "binding per atom, against lone adatoms": "all 4 methods agree"}, "reacted_over_the_lowest_intact_in_r²SCAN+rVV10_eV": -0.26, "structures_in_r²SCAN+rVV10": {"surface_cell_ang": [[12.9, 0.0], [0.0, 10.39]], "flat": {"shape": "three-dimensional", "raised_atoms": 0, "distances_between_neighbours_ang": [2.48, 2.48, 2.55, 2.55, 2.66, 2.66, 2.68, 2.7, 2.7], "each_atom's_nearest_in_the_slab_ang": ["O 2.10", "Zn 2.67, Zn 2.72", "Zn 2.67, Zn 2.72", "O 2.12", "O 1.92", "O 2.12"], "heights_over_the_clean_slab's_highest_atom_but_H_ang": [1.49, 2.14, 2.13, 1.56, 1.52, 1.56], "largest_move_of_a_slab_atom_but_H_ang": 0.65, "bader_charge_e": -0.22, "atoms'_Hirshfeld_moments_muB": [0.0, 0.0, 0.0, 0.0, 0.0, 0.0], "moment_of_the_cell_muB": 0.0, "highest_filled_and_lowest_empty_level_on_the_mesh_from_the_vacuum_eV": [-5.33, -4.68], "binding_within_the_cluster_lifted_off_and_frozen_eV": 18.81, "binding_of_that_frozen_cluster_to_the_slab_eV": 8.18, "distance_to_its_periodic_image_ang": 5.9, "atoms_from_its_middle_ang": ["Pt 0.00 -1.48 -0.24", "Pt 1.34 0.72 0.40", "Pt -1.34 0.72 0.40", "Pt -2.48 -1.48 -0.17", "Pt 0.00 2.99 -0.21", "Pt 2.48 -1.48 -0.17"], "nearest_slab_atoms_ang": ["O 0.00 2.48 -2.06", "O 0.00 -3.03 -1.65", "O 3.26 -2.84 -1.60", "O -3.26 -2.84 -1.60", "Zn 3.06 0.46 -1.69", "Zn -3.06 0.46 -1.69", "Zn 0.00 0.46 -1.89", "Zn 1.58 -2.14 -2.60", "Zn -1.59 -2.14 -2.60", "Zn 0.00 5.40 -1.60", "Zn 1.78 3.01 -2.72", "Zn -1.78 3.00 -2.72", "O 1.58 -0.20 -2.88", "O -1.58 -0.20 -2.89", "O -3.24 2.35 -1.74", "O 3.24 2.35 -1.74"]}, "heaped": {"shape": "three-dimensional", "raised_atoms": 1, "distances_between_neighbours_ang": [2.45, 2.48, 2.49, 2.49, 2.52, 2.54, 2.55, 2.59], "each_atom's_nearest_in_the_slab_ang": ["Zn 3.08", "O 2.10", "O 2.09", "Zn 3.27", "O 2.15, O 2.25", "Zn 2.50"], "heights_over_the_clean_slab's_highest_atom_but_H_ang": [2.95, 1.63, 1.47, 3.25, 1.5, 2.08], "largest_move_of_a_slab_atom_but_H_ang": 0.53, "bader_charge_e": -0.1, "atoms'_Hirshfeld_moments_muB": [0.0, 0.0, 0.0, 0.0, 0.0, 0.0], "moment_of_the_cell_muB": 0.0, "highest_filled_and_lowest_empty_level_on_the_mesh_from_the_vacuum_eV": [-5.16, -4.29], "binding_within_the_cluster_lifted_off_and_frozen_eV": 18.46, "binding_of_that_frozen_cluster_to_the_slab_eV": 9.1, "distance_to_its_periodic_image_ang": 7.2, "atoms_from_its_middle_ang": ["Pt -0.84 0.62 0.80", "Pt 2.00 -1.30 -0.52", "Pt -0.59 -1.32 -0.68", "Pt 1.69 0.57 1.10", "Pt 0.66 1.99 -0.65", "Pt -2.91 -0.57 -0.07"], "nearest_slab_atoms_ang": ["O -0.71 -2.69 -2.25", "O 2.45 -2.59 -2.11", "O -0.64 2.67 -2.22", "O 2.29 2.61 -2.06", "Zn -3.86 0.68 -2.01", "Zn 2.36 0.62 -2.10", "Zn -0.76 0.63 -2.28", "Zn 0.87 -1.86 -3.11", "Zn 0.89 3.23 -3.25", "Zn -2.42 -1.87 -2.95", "O -3.97 -2.60 -2.09", "O -2.36 0.06 -3.21", "O 0.86 0.06 -3.30", "Zn 4.12 -1.89 -2.96"]}, "reacted": {"shape": "three-dimensional", "distances_between_neighbours_ang": [2.5, 2.5, 2.51, 2.52, 2.55, 2.56, 2.59, 2.66, 2.76], "each_atom's_nearest_in_the_slab_ang": ["O 2.10", "O 2.02", "Zn 2.94, Zn 2.96", "O 2.08", "O 2.13", "Zn 3.38"], "heights_over_the_clean_slab's_highest_atom_but_H_ang": [1.6, 1.54, 2.52, 1.53, 1.55, 3.04], "slab_bonds_parted": {"O–Zn": 1}, "largest_move_of_a_slab_atom_but_H_ang": 0.94, "bader_charge_e": -0.11, "atoms'_Hirshfeld_moments_muB": [0.1, 0.3, 0.9, 0.1, 0.2, 0.3], "moment_of_the_cell_muB": 2.0, "highest_filled_and_lowest_empty_level_on_the_mesh_from_the_vacuum_eV": [-5.12, -4.54], "distance_to_its_periodic_image_ang": 6.8, "atoms_from_its_middle_ang": ["Pt 2.47 -1.12 -0.36", "Pt 0.41 2.32 -0.42", "Pt -1.43 0.84 0.56", "Pt -0.02 -1.32 -0.43", "Pt -2.57 -1.15 -0.41", "Pt 1.15 0.43 1.07"], "nearest_slab_atoms_ang": ["O -0.06 3.78 -1.74", "O -0.11 -2.66 -2.02", "O 3.18 -2.38 -1.88", "O -3.38 -2.47 -1.87", "Zn -0.10 0.60 -2.06", "Zn -3.15 0.84 -1.84", "Zn 2.97 0.86 -1.88", "Zn -1.73 -1.79 -2.87", "Zn 1.51 -1.79 -2.88", "Zn 1.59 3.46 -2.85", "O -1.67 0.18 -3.07", "O 3.10 2.74 -1.96", "O 1.51 0.17 -3.07", "Zn -1.72 3.42 -2.78"]}}, "states_in_HSE06+D3(BJ)": {"flat": {"moment_of_the_cell_muB": 0.0, "highest_filled_and_lowest_empty_level_on_the_mesh_from_the_vacuum_eV": [-5.7, -4.2]}, "heaped": {"moment_of_the_cell_muB": 0.0, "highest_filled_and_lowest_empty_level_on_the_mesh_from_the_vacuum_eV": [-5.64, -3.75]}, "clean slab": {"band_edges_from_the_vacuum_on_a_2x2_mesh_through_Gamma_eV": [-6.7, -4.17]}, "D3's_part_of_heaped_less_flat_which_can_jump_with_coordination_eV": 0.28}, "lone_adatom": {"binding_against_the_free_atom_eV": {"r²SCAN+rVV10": 3.09, "PBEsol": 3.16, "rev-vdW-DF2": 3.02, "HSE06+D3(BJ)": 2.78}, "in_r²SCAN+rVV10": {"each_atom's_nearest_in_the_slab_ang": ["O 1.94"], "heights_over_the_clean_slab's_highest_atom_but_H_ang": [1.5], "largest_move_of_a_slab_atom_but_H_ang": 0.47, "bader_charge_e": -0.06, "atoms'_Hirshfeld_moments_muB": [0.0], "moment_of_the_cell_muB": 0.0, "highest_filled_and_lowest_empty_level_on_the_mesh_from_the_vacuum_eV": [-5.67, -4.11]}}, "free_atom's_unpaired_electrons": {"r²SCAN+rVV10": 2.0, "PBEsol": 2.0, "rev-vdW-DF2": 2.0, "HSE06+D3(BJ)": 2.0}, "bulk_metal_cohesive_energy_eV": {"r²SCAN+rVV10": 6.11, "PBEsol": 6.41, "rev-vdW-DF2": 5.9}, "clean_slab_in_r²SCAN+rVV10": {"band_edges_from_the_vacuum_on_a_2x2_mesh_through_Gamma_eV": [-5.91, -4.65]}, "other_runs": "Those of the lone adatom, the clean slab and the other references are in this pair's record of two atoms, and each smaller cluster's in its own.", "notes_on_the_results": {"doubts": ["The lone adatom is only metastable. A separate search found one that stretches or opens a bond of the surface, and is more strongly bound by 0.49 eV in r²SCAN+rVV10 (14% of its binding).", "With 3, 4 and 6 Pt a reacted structure lies lower in r²SCAN+rVV10, so the intact ones that the energies use are only metastable.", "The program questioned the state or energy of the heaped cluster in HSE06+D3(BJ) (unconfirmed_nonmagnetic_state), the free atom in PBEsol (fractionally_occupied_shell) and the free atom in rev-vdW-DF2 (fractionally_occupied_shell)."]}, "run_times": ["relaxations with a learned potential, and not DFT, 5 runs (134 atoms): 1 to 20 s each on one shared H100.", "search for a cluster's structures on the learned potential PET-MAD-S v1.6.0 (134 atoms): 525 s on 8 vCPUs (AMD EPYC).", "search for a cluster's structures on the learned potential PET-OMat-S v1.0.0 (134 atoms): 496 s on 8 vCPUs (AMD EPYC).", "r²SCAN+rVV10 points of a first look at a cluster, in the DFT code, 13 runs (134 atoms): 177 to 683 s each on 8 vCPUs (AMD EPYC, AMD EPYC 9755, Intel Xeon).", "r²SCAN+rVV10 points of a first look at a cluster (first steps chosen on PET-MAD-S v1.6.0, corrected to them), in the DFT code, 8 runs (134 atoms): 251 to 1,112 s each on 8 vCPUs (AMD EPYC, AMD EPYC 9755, Intel Xeon).", "r²SCAN+rVV10 points of a first look at a cluster (first steps chosen on PET-OMat-S v1.0.0, corrected to them), in the DFT code, 7 runs (134 atoms): 237 to 653 s each on 8 vCPUs (AMD EPYC, AMD EPYC 9755, Intel Xeon).", "r²SCAN+rVV10 points that relax a cluster (first steps chosen on PET-OMat-S v1.0.0, corrected to them), in the DFT code, 5 runs (134 atoms): 119 to 982 s each on 8 vCPUs (AMD EPYC, Intel Xeon).", "r²SCAN+rVV10 points that relax a cluster, in the DFT code (134 atoms): 754 s on 8 vCPUs (Intel Xeon).", "r²SCAN+rVV10 points that relax a cluster (first steps chosen on PET-MAD-S v1.6.0, corrected to them), in the DFT code, 3 runs (134 atoms): 127 to 1,085 s each on 8 vCPUs (AMD EPYC, Intel Xeon).", "r²SCAN+rVV10 points that relax a cluster, with the search for lower states (first steps chosen on PET-OMat-S v1.0.0, corrected to them), in the DFT code (134 atoms): 1,262 s on 16 vCPUs (Intel Xeon).", "r²SCAN+rVV10 points that relax a cluster, with the search for lower states (first steps chosen on PET-MAD-S v1.6.0, corrected to them), in the DFT code, 2 runs (134 atoms): 1,008 to 5,142 s each on 16 vCPUs (Intel Xeon).", "PBEsol points that relax a cluster, with the search for lower states (first steps chosen on PET-OMat-S v1.0.0, corrected to them), in the DFT code (134 atoms): 498 s on 16 vCPUs (Intel Xeon).", "rev-vdW-DF2 points that relax a cluster, with the search for lower states (first steps chosen on PET-OMat-S v1.0.0, corrected to them), in the DFT code (134 atoms): 575 s on 16 vCPUs (Intel Xeon 6975P-C).", "HSE06+D3(BJ) single point of a cluster on its slab, with the search for lower states, in the DFT code, 2 runs (134 atoms): 156 to 252 s each on one H100.", "r²SCAN+rVV10 single points of a cluster lifted off its slab, with the search for lower states, in the DFT code, 2 runs (6 atoms): 549 to 823 s each on 8 vCPUs (AMD EPYC 9755).", "PBEsol points that relax a cluster, with the search for lower states (first steps chosen on PET-MAD-S v1.6.0, corrected to them), in the DFT code (134 atoms): 241 s on 16 vCPUs (AMD EPYC).", "rev-vdW-DF2 points that relax a cluster, with the search for lower states (first steps chosen on PET-MAD-S v1.6.0, corrected to them), in the DFT code (134 atoms): 360 s on 16 vCPUs (AMD EPYC)."]}